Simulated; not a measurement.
{"material": "P-6m2 WN(0001) on R-3 CaSnO₃(0001)", "family": "metals on semiconductors and insulators", "design": {"substrate": "CaSnO3 R-3", "film": "WN", "fit": 1}, "method": "One abrupt interface between two stoichiometric slabs in vacuum, at 0 K, with the film strained to the substrate. Indices are on the axes of each space group's standard setting. Each crystal was relaxed beforehand in r²SCAN+rVV10 in VASP. The learned potential PET-MAD ranked its faces and endings, and with D3 chose the arrangement, and but for magnetic metals and some other magnets set the film's thinning and inner displacements and each slab's far face, which DFT holds as they are. r²SCAN+rVV10 in our DFT code (PAW, 480 eV, dipole correction) relaxed up to 6 Å on each side of the interface, and the same atoms of each slab alone, for up to three pairs of endings. The values are those of the pair with the highest work of separation less the cost of its two cuts, which is the potential's less what the bare slabs gain in DFT. Band edges are those of the unstrained bulk crystals in HSE06, plus any spin–orbit shift from r²SCAN in VASP, lined up by the atoms' potentials in each slab's middle, and followed to the interface along any field there.", "check_against_measurements": {"summary": "The barriers were compared with published measurements on 249 pairs, whatever face was measured and with a pair's two barriers related by its measured gap, and were 0.45 eV off for electrons and 0.53 for holes (root mean square), with the largest misses on wide gaps. Their differences between two substrates under one metal beat predicting none, though for electrons only narrowly without the gaps of over 5 eV, but those between two metals on one substrate didn't: they were 0.44 eV off against 0.38, though 70% of those measured at 0.2 eV or more had the right sign. The works were compared with those of 62 pairs, mostly from liquid drops on ceramics or glass and then raised by 28% (the median by which the solid metals' calculated surface energies exceed their liquids' measured surface tensions), and were 0.76 J/m² too high on average, most of all on nitrides, SiC and diamond, and their differences were worse than predicting none (1.04 against 0.54 J/m²). The dipole is unchecked. Where two metals' barriers were calculated to differ by 0.65 eV or more, the measured difference was typically a third of that, so a ranking of metals is the calculation's, and may not hold in real contacts. The 25 electron barriers that were calculated at 0.6 eV or less, with 1.5 eV or more for holes, were 0.5 eV too low on average. About a fifth of the library was added after this comparison: most of its magnets, ordered alloys and semimetals, every crystal of over 24 atoms, and those with Pr, Nd or a noble gas. Eleven electron barriers with those metals, seven of them Cr's, were then 0.77 eV off, or 0.43 without Cr on BN, which was 2.2 eV too low. Three more were stopped unfinished.", "properties": {"electron barrier": {"bar": "missed, with an error in a change of substrate of 0.63 eV, against a bar of 0.40 and 1.31 for predicting no change", "least_change_taken_as_resolved": "0.65 eV"}, "hole barrier": {"bar": "missed, with an error in a change of substrate of 0.80 eV, against a bar of 0.40 and 1.71 for predicting no change", "least_change_taken_as_resolved": "0.8 eV"}}, "failed": {"a barrier's change between two metals on one substrate": "an error of 0.44 eV, against a bar of 0.40 and 0.38 for predicting no change", "work of separation": "an error in a change of 1.04 J/m², against a bar of 0.45 and 0.54 for predicting no change"}}, "known_limit": "Against measurements of liquid metals on crystals with a gap, this method's works of separation did worse than predicting no change. They are those of ideal, clean faces, and can be many times the measured ones, above all on diamond, SiC and nitrides. Our DFT code often warns that a k-mesh, which is shifted off Γ, lacks the crystal's symmetry. For 107 bulk crystals with that warning, the HSE06 gaps were within 0.1 eV of VASP's. Its effect on the slabs is untested.", "warnings": ["Nothing tests how far the two crystals would react in time, or whether this interface could be grown. Other faces, endings or oxygen contents can give very different values."], "substrate": {"formula": "CaSnO3", "space_group": "R-3", "lattice_lengths_A": [5.504, 5.504, 15.254], "face": "(0001)", "cells_in_the_ending": 1, "outer_planes_before_relaxing": "Ca, O₃ at 0.9 Å, Sn at 1.9 Å, Sn at 2.3 Å", "on_the_relaxed_bare_face": "each element's outermost atom lies at a depth of 0.0 Å for Ca, 0.6 Å for O and 1.6 Å for Sn", "hse06_gap_eV": 4.8, "r2scan_rvv10_gap_without_spin_orbit_coupling_eV": 3.74, "spin_orbit_coupling_included": true, "bare_ionisation_energy_eV": 5.34, "bare_electron_affinity_eV": 0.54}, "film": {"formula": "WN", "space_group": "P-6m2", "lattice_lengths_A": [2.845, 2.845, 2.888], "face": "(0001)", "cells_in_the_ending": 1, "outer_planes_before_relaxing": "N, W at 1.4 Å, N at 2.9 Å", "on_the_relaxed_bare_face": "each element's outermost atom lies at a depth of 0.0 Å for N and 1.2 Å for W", "note": "The lattice lengths are the unstrained crystal's, and the bare levels the strained film's.", "bare_work_function_eV": 7.35}, "fit": "4 cells of WN(0001) on 1 of CaSnO₃(0001), with [2-1-10] along [1-210], in 26.2 Å² and 72 atoms; the film is strained by −3.3% and −3.3% in the plane and +2.5% along its normal", "values": {"electron_barrier_eV": 3.87, "hole_barrier_eV": 0.94, "work_of_separation_J_per_m2": 0.95, "shortest_distance_across_A": 2.59, "interface_dipole_eV": 2.95}, "standard_errors": {}, "definitions": {"electron_barrier_eV": "The substrate's conduction edge less the Fermi level.", "hole_barrier_eV": "The Fermi level less the substrate's valence edge.", "work_of_separation_J_per_m2": "The energy to part the interface into two relaxed slabs, with the film still strained.", "shortest_distance_across_A": "The shortest distance between an atom of the substrate and one of the film.", "interface_dipole_eV": "How far joining raises the film's levels against the substrate's, from where a common vacuum level puts them."}, "search": ["the learned potential PET-MAD, with D3's dispersion, relaxed 32 placings of 2 pairs of endings, and has a work of separation of 1.23 J/m² for this one", "CaSnO₃ ends, before relaxing and in one cell of its face, in Ca, O₃ at 0.9 Å, Sn at 1.9 Å, Sn at 2.3 Å", "WN ends, before relaxing and in one cell of its face, in N, W at 1.4 Å, N at 2.9 Å"], "other_endings": ["in the same DFT with WN ending in W, N at 1.4 Å, W at 2.9 Å, which ranks 0.46 J/m² behind: electron barrier 3.60 eV, hole barrier 1.20 eV, dipole +1.29 eV and work of separation 0.52 J/m², with a bare work function of 5.43 eV for WN and W–Ca nearest across (its joined cell's furthest atom, of Ca, moved 0.25 Å)"], "bonding": "shortest distance across 2.59 Å (N–Ca, the film's atom first); contacts within 1.17 times their covalent radii and 0.7 Å of both atoms' shortest: N–Ca 11.4 per nm² at 2.59–2.60 Å", "structure": {"cell_A": [[5.504, 0.0, 0.0], [-2.752, 4.766, 0.0], [0.0, 0.0, 44.8]], "symbols": "Ca O O O Sn Sn O O O Ca Ca O O O Sn Sn O O O Ca Ca O O O Sn Sn O O O Ca Ca O O O Sn Sn O O O Ca W N W N W N W N W N W N W N W N W N W N W N W N W N W N W N W N", "substrate_atoms": 40, "positions_from_the_learned_potential_A": [[-2.75, 4.77, 6.79], [1.07, 1.77, 7.46], [3.43, 0.04, 7.45], [3.75, 2.96, 7.46], [0.0, 3.18, 8.48], [2.75, 1.59, 8.69], [1.66, 3.0, 9.76], [-0.67, 4.7, 9.76], [-0.98, 1.83, 9.76], [-2.75, 4.76, 10.71], [-0.0, 3.18, 11.59], [3.88, 0.17, 12.53], [3.42, 3.27, 12.53], [0.96, 1.32, 12.53], [2.75, 1.59, 13.5], [0.0, 0.0, 13.88], [4.38, 1.42, 14.85], [2.09, 3.08, 14.85], [1.79, 0.26, 14.85], [-0.0, 3.18, 15.79], [2.75, 1.59, 16.67], [-1.63, 3.35, 17.61], [0.67, 1.68, 17.61], [0.96, 4.5, 17.61], [2.75, 4.77, 18.59], [0.0, 3.18, 18.97], [-1.12, 4.6, 19.94], [-0.67, 1.5, 19.94], [1.79, 3.44, 19.94], [2.75, 1.59, 20.92], [2.75, 4.77, 21.84], [1.12, 1.8, 22.64], [3.39, 0.07, 22.65], [3.75, 2.9, 22.65], [0.0, 3.18, 23.76], [2.75, 1.59, 23.99], [1.71, 3.06, 24.94], [-0.76, 4.72, 24.94], [-0.96, 1.75, 24.93], [2.75, 4.76, 25.92], [2.76, 3.17, 38.01], [-1.36, 3.96, 36.55], [2.76, 3.16, 35.13], [-1.36, 3.96, 33.65], [2.77, 3.17, 32.19], [-1.36, 3.96, 30.76], [2.77, 3.16, 29.27], [-1.37, 3.97, 28.07], [1.39, 0.79, 38.01], [2.76, 1.58, 36.55], [1.39, 0.78, 35.13], [2.76, 1.57, 33.65], [1.38, 0.78, 32.19], [2.77, 1.57, 30.78], [1.4, 0.78, 29.27], [2.77, 1.58, 28.09], [0.01, 3.17, 38.01], [1.39, 3.96, 36.55], [0.01, 3.16, 35.13], [1.39, 3.96, 33.65], [0.01, 3.16, 32.18], [1.39, 3.96, 30.77], [0.02, 3.17, 29.22], [1.41, 3.97, 28.07], [4.14, 0.79, 38.01], [0.01, 1.58, 36.55], [4.14, 0.78, 35.13], [0.01, 1.57, 33.65], [4.15, 0.78, 32.19], [0.02, 1.58, 30.76], [4.14, 0.79, 29.28], [0.02, 1.56, 28.07]], "relaxed_positions_A": [[-2.75, 4.77, 6.79], [1.07, 1.77, 7.46], [3.43, 0.04, 7.45], [3.75, 2.96, 7.46], [0.0, 3.18, 8.48], [2.75, 1.59, 8.69], [1.66, 3.0, 9.76], [-0.67, 4.7, 9.76], [-0.98, 1.83, 9.76], [-2.75, 4.76, 10.71], [0.0, 3.18, 11.59], [3.88, 0.17, 12.53], [3.42, 3.27, 12.53], [0.96, 1.32, 12.53], [2.75, 1.59, 13.5], [0.0, 0.0, 13.88], [4.38, 1.42, 14.85], [2.09, 3.08, 14.85], [1.79, 0.26, 14.85], [0.0, 3.18, 15.79], [2.75, 1.59, 16.67], [-1.63, 3.35, 17.61], [0.67, 1.68, 17.61], [0.96, 4.5, 17.61], [2.75, 4.77, 18.59], [0.0, 3.18, 18.97], [-1.12, 4.6, 19.94], [-0.67, 1.5, 19.94], [1.79, 3.44, 19.94], [2.75, 1.59, 20.86], [2.75, 4.77, 21.8], [1.12, 1.8, 22.67], [3.39, 0.06, 22.67], [3.76, 2.9, 22.67], [0.0, 3.18, 23.78], [2.75, 1.59, 23.99], [1.72, 3.05, 24.95], [-0.75, 4.72, 24.94], [-0.96, 1.75, 24.94], [2.76, 4.76, 25.96], [2.75, 3.18, 37.99], [-1.38, 3.97, 36.53], [2.75, 3.18, 35.11], [-1.38, 3.97, 33.63], [2.76, 3.17, 32.16], [-1.36, 3.96, 30.72], [2.77, 3.16, 29.24], [-1.37, 3.96, 28.02], [1.37, 0.8, 37.99], [2.75, 1.59, 36.53], [1.38, 0.79, 35.11], [2.75, 1.59, 33.63], [1.39, 0.78, 32.16], [2.77, 1.58, 30.74], [1.4, 0.78, 29.24], [2.77, 1.58, 28.05], [-0.0, 3.18, 37.99], [1.37, 3.97, 36.53], [-0.0, 3.18, 35.11], [1.37, 3.97, 33.63], [0.02, 3.16, 32.15], [1.39, 3.96, 30.72], [0.02, 3.17, 29.2], [1.4, 3.96, 28.02], [4.13, 0.8, 37.99], [-0.0, 1.59, 36.53], [4.13, 0.79, 35.11], [-0.0, 1.59, 33.63], [4.15, 0.78, 32.16], [0.01, 1.58, 30.72], [4.14, 0.79, 29.24], [0.02, 1.57, 28.02]], "largest_force_eV_per_A": 0.033}, "run_times": ["structure search with the learned potential PET-MAD and D3 (72 atoms): 186 s on 16 vCPUs (AMD EPYC).", "r²SCAN+rVV10 potentials and edges of a bulk crystal in our DFT code (10 atoms): 6 s on 16 vCPUs (AMD EPYC).", "HSE06 band edges of a bulk crystal in our DFT code (10 atoms): 25 s on 16 vCPUs (Intel Xeon).", "r²SCAN+rVV10 relaxation of a slab in our DFT code, 5 runs (32 to 72 atoms): 31 to 318 s each on 16 vCPUs (AMD EPYC, Intel Xeon).", "r²SCAN+rVV10 single point of a slab in our DFT code, 5 runs (32 to 72 atoms): 22 to 150 s each on 16 vCPUs (AMD EPYC, Intel Xeon)."]}